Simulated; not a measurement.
{"material": "P4₂/mnm SnO₂(110) on Pnma SrGd₂O₄(001)", "family": "junctions of semiconductors and insulators", "design": {"substrate": "SrGd2O4", "film": "SnO2", "fit": 1}, "method": "One abrupt interface between two stoichiometric slabs in vacuum, at 0 K, with the film strained to the substrate. Indices are on the axes of each space group's standard setting. Each crystal was relaxed beforehand in r²SCAN+rVV10 in VASP. The learned potential PET-MAD ranked its faces and endings, and with D3 chose the arrangement, and but for magnetic metals and some other magnets set the film's thinning and inner displacements and each slab's far face, which DFT holds as they are. r²SCAN+rVV10 in our DFT code (PAW, 480 eV, dipole correction) relaxed up to 6 Å on each side of the interface, and the same atoms of each slab alone, for up to three pairs of endings. The values are those of the pair with the highest work of separation less the cost of its two cuts, which is the potential's less what the bare slabs gain in DFT. Band edges are those of the unstrained bulk crystals in HSE06, plus any spin–orbit shift from r²SCAN in VASP, lined up by the atoms' potentials in each slab's middle, and followed to the interface along any field there.", "check_against_measurements": {"summary": "The valence offsets were compared with published measurements on 103 pairs, whatever face was measured, and the conduction offsets on 40, many of them derived from measured gaps. They were 0.91 and 0.93 eV off (root mean square). Half of the valence offsets were within 0.38 eV, but 19 missed by over 1 eV, and the worst by 3.9 eV. Sorted afterwards, those with a face that is said to be made neutral by a partly filled plane, or with a warning of a field, did no better than predicting no change, and those with a gap of over 6 eV were about 1.2 eV off. The work and the dipole are unchecked. About a fifth of the library was added after this comparison: most of its magnets, ordered alloys and semimetals, every crystal of over 24 atoms, and those with Pr, Nd or a noble gas.", "properties": {"valence offset": {"bar": "missed, with a mean error in a change of 0.92 eV, against a bar of 0.35 and 1.76 for predicting no change", "least_change_taken_as_resolved": "0.95 eV"}, "conduction offset": {"bar": "missed, with a mean error in a change of 0.70 eV, against a bar of 0.35 and 1.42 for predicting no change", "least_change_taken_as_resolved": "0.95 eV"}}}, "known_limit": "Where our DFT code holds a lanthanide's 4f shell in the core, it uses pslibrary's PAW files with an added f projector. That projector was set by agreement with VASP, so a repeat in VASP isn't wholly independent.", "warnings": ["The 4f electrons of Gd are held in the core, as for a trivalent atom, by pslibrary's PAW files with an added f projector that was set by agreement with VASP.", "Only those faces of SrGd₂O₄ that have small cells were tried, so it may have one of lower energy.", "Nothing tests how far the two crystals would react in time, or whether this interface could be grown. Other faces, endings or oxygen contents can give very different values."], "caution": "Some of these results are doubtful; see the notes after them.", "substrate": {"formula": "SrGd2O4", "space_group": "Pnma", "lattice_lengths_A": [10.054, 3.45, 11.98], "face": "(001)", "cells_in_the_ending": 1, "outer_planes_before_relaxing": "O, O at 0.4 Å, Sr at 0.8 Å, Gd₂ at 1.3 Å", "on_the_relaxed_bare_face": "each element's outermost atom lies at a depth of 0.0 Å for O, 0.8 Å for Sr and 0.9 Å for Gd", "hse06_gap_eV": 5.09, "r2scan_rvv10_gap_without_spin_orbit_coupling_eV": 4.07, "spin_orbit_coupling_included": true, "bare_ionisation_energy_eV": 6.23, "bare_electron_affinity_eV": 1.14}, "film": {"formula": "SnO2", "space_group": "P4_2/mnm", "lattice_lengths_A": [4.752, 4.752, 3.205], "face": "(110)", "cells_in_the_ending": 1, "outer_planes_before_relaxing": "O, Sn₂O₂ at 1.3 Å, O at 2.6 Å", "on_the_relaxed_bare_face": "each element's outermost atom lies at a depth of 0.0 Å for O and 1.1 Å for Sn", "note": "The lattice lengths are the unstrained crystal's, and the bare levels the strained film's.", "hse06_gap_eV": 2.85, "r2scan_rvv10_gap_without_spin_orbit_coupling_eV": 1.75, "spin_orbit_coupling_included": true, "bare_ionisation_energy_eV": 8.82, "bare_electron_affinity_eV": 5.96}, "fit": "3 cells of SnO₂(110) on 2 of SrGd₂O₄(001), with [1-10] along [010], in 69.4 Å² and 220 atoms; the film is strained by +4.6% and +2.7% in the plane and −1.5% along its normal", "values": {"valence_offset_eV": -1.16, "conduction_offset_eV": -3.4, "work_of_separation_J_per_m2": 1.47, "shortest_distance_across_A": 1.98, "interface_dipole_eV": 1.43, "alignment": "staggered (type II), with the lower conduction edge in SnO₂ and the higher valence edge in SrGd₂O₄"}, "standard_errors": {}, "definitions": {"valence_offset_eV": "The film's valence edge less the substrate's.", "conduction_offset_eV": "The film's conduction edge less the substrate's.", "work_of_separation_J_per_m2": "The energy to part the interface into two relaxed slabs, with the film still strained.", "shortest_distance_across_A": "The shortest distance between an atom of the substrate and one of the film.", "interface_dipole_eV": "How far joining raises the film's levels against the substrate's, from where a common vacuum level puts them."}, "search": ["the learned potential PET-MAD, with D3's dispersion, relaxed 32 placings, and has a work of separation of 1.54 J/m² for this one", "SrGd₂O₄ ends, before relaxing and in one cell of its face, in O, O at 0.4 Å, Sr at 0.8 Å, Gd₂ at 1.3 Å", "SnO₂ ends, before relaxing and in one cell of its face, in O, Sn₂O₂ at 1.3 Å, O at 2.6 Å", "the potential has no spin, and was given Y in place of Gd"], "other_endings": [], "bonding": "shortest distance across 1.98 Å (Sn–O, the film's atom first); contacts within 1.17 times their covalent radii and 0.7 Å of both atoms' shortest: Sn–O 4.3 per nm² at 1.98–2.07 Å, O–Gd 4.3 per nm² at 2.30–2.90 Å, O–Sr 5.8 per nm² at 2.37–2.87 Å", "structure": {"cell_A": [[6.901, 0.0, 0.0], [0.0, 10.054, 0.0], [0.0, 0.0, 56.0]], "symbols": "O O Sr Gd Gd O O O O Gd Gd Sr O O O O Sr Gd Gd O O O O Gd Gd Sr O O O O Sr Gd Gd O O O O Gd Gd Sr O O O O Sr Gd Gd O O O O Gd Gd Sr O O O O Sr Gd Gd O O O O Gd Gd Sr O O O O Sr Gd Gd O O O O Gd Gd Sr O O O O Sr Gd Gd O O O O Gd Gd Sr O O O O Sr Gd Gd O O O O Gd Gd Sr O O O Sn Sn O O O O Sn Sn O O O O Sn Sn O O O O Sn Sn O O O O Sn Sn O O O O Sn Sn O O O O Sn Sn O O O O Sn Sn O O O O Sn Sn O O O O Sn Sn O O O O Sn Sn O O O O Sn Sn O O O O Sn Sn O O O O Sn Sn O O O O Sn Sn O O O O Sn Sn O O O O Sn Sn O O O O Sn Sn O O O", "substrate_atoms": 112, "positions_from_the_learned_potential_A": [[0.86, 5.3, 6.7], [2.59, 2.18, 7.33], [0.86, 7.5, 7.46], [2.59, 4.38, 7.62], [0.86, 0.98, 7.82], [2.59, 9.36, 7.92], [2.59, 6.48, 8.94], [0.86, 3.81, 9.31], [0.86, 0.71, 9.96], [2.59, 9.22, 10.34], [0.86, 5.78, 10.39], [2.59, 2.59, 10.72], [0.86, 7.95, 11.15], [2.59, 5.13, 11.59], [2.59, 0.11, 12.39], [0.86, 2.87, 12.83], [2.59, 7.54, 13.19], [0.86, 0.75, 13.63], [2.59, 4.19, 13.66], [0.86, 5.76, 14.03], [0.86, 8.74, 14.77], [2.59, 1.31, 15.2], [2.59, 4.3, 15.93], [0.86, 5.86, 16.31], [2.59, 9.31, 16.33], [0.86, 2.51, 16.77], [2.59, 7.18, 17.13], [0.86, 9.95, 17.58], [0.86, 4.92, 18.38], [2.59, 2.15, 18.82], [0.86, 7.54, 19.18], [2.59, 4.28, 19.62], [0.86, 0.83, 19.65], [2.59, 9.33, 20.02], [2.59, 6.34, 20.76], [0.86, 3.72, 21.19], [0.86, 0.73, 21.92], [2.59, 9.22, 22.3], [0.86, 5.77, 22.32], [2.59, 2.51, 22.76], [0.86, 7.9, 23.12], [2.59, 5.13, 23.57], [2.58, 0.19, 24.23], [0.87, 2.91, 24.83], [2.59, 7.52, 25.12], [0.85, 0.72, 25.5], [2.61, 4.21, 25.65], [0.97, 5.71, 26.07], [0.98, 8.85, 26.56], [2.57, 1.29, 27.03], [2.68, 4.32, 28.0], [0.82, 5.84, 28.39], [2.46, 9.16, 28.18], [0.95, 2.49, 28.39], [3.01, 7.11, 29.29], [0.77, 9.14, 29.54], [4.31, 5.3, 6.7], [6.04, 2.18, 7.33], [4.31, 7.5, 7.46], [6.04, 4.38, 7.62], [4.31, 0.98, 7.82], [6.04, 9.36, 7.92], [6.04, 6.48, 8.94], [4.31, 3.81, 9.31], [4.31, 0.71, 9.96], [6.04, 9.22, 10.34], [4.31, 5.78, 10.39], [6.04, 2.59, 10.72], [4.31, 7.95, 11.15], [6.04, 5.13, 11.59], [6.04, 0.11, 12.39], [4.31, 2.87, 12.83], [6.04, 7.54, 13.19], [4.31, 0.75, 13.63], [6.04, 4.19, 13.66], [4.31, 5.76, 14.03], [4.31, 8.74, 14.77], [6.04, 1.31, 15.2], [6.04, 4.3, 15.93], [4.31, 5.86, 16.31], [6.04, 9.31, 16.33], [4.31, 2.51, 16.77], [6.04, 7.18, 17.13], [4.31, 9.95, 17.58], [4.31, 4.92, 18.38], [6.04, 2.15, 18.82], [4.31, 7.54, 19.18], [6.04, 4.28, 19.62], [4.31, 0.83, 19.65], [6.04, 9.33, 20.02], [6.04, 6.34, 20.76], [4.31, 3.72, 21.19], [4.31, 0.73, 21.92], [6.04, 9.22, 22.3], [4.31, 5.77, 22.32], [6.04, 2.51, 22.76], [4.31, 7.9, 23.12], [6.04, 5.13, 23.57], [6.01, 0.14, 24.28], [4.34, 2.9, 24.81], [6.06, 7.57, 25.41], [4.28, 0.74, 25.55], [6.08, 4.24, 25.57], [4.27, 5.74, 25.96], [4.16, 8.83, 26.71], [6.0, 1.18, 27.02], [6.05, 4.3, 27.81], [4.43, 5.86, 28.13], [5.85, 9.4, 28.39], [4.5, 2.43, 28.66], [6.07, 7.2, 27.87], [3.82, 0.23, 29.45], [3.54, 7.01, 49.3], [0.09, 7.01, 47.94], [3.54, 8.68, 48.18], [5.73, 8.68, 48.17], [1.36, 8.69, 48.17], [3.55, 7.01, 46.76], [0.09, 7.01, 45.95], [3.54, 7.01, 44.73], [0.09, 8.68, 44.66], [2.19, 8.68, 44.69], [4.89, 8.68, 44.69], [0.09, 7.01, 43.43], [3.54, 7.01, 42.67], [0.09, 7.01, 41.4], [3.55, 8.68, 41.4], [5.66, 8.68, 41.4], [1.43, 8.69, 41.39], [3.54, 7.01, 40.12], [0.09, 7.01, 39.36], [3.55, 7.01, 38.09], [0.1, 8.68, 38.09], [2.21, 8.68, 38.09], [4.88, 8.69, 38.08], [0.09, 7.01, 36.81], [3.54, 7.01, 36.05], [0.08, 7.01, 34.81], [3.55, 8.68, 34.73], [5.66, 8.7, 34.76], [1.43, 8.7, 34.73], [3.62, 6.98, 33.45], [0.03, 6.99, 32.8], [3.48, 7.03, 31.35], [0.22, 8.54, 31.38], [2.31, 8.7, 31.69], [4.98, 8.61, 31.25], [0.1, 6.74, 30.3], [3.54, 0.31, 49.3], [0.09, 0.31, 47.94], [3.54, 1.98, 48.18], [5.73, 1.98, 48.17], [1.36, 1.98, 48.17], [3.55, 0.3, 46.76], [0.09, 0.31, 45.95], [3.54, 0.3, 44.73], [0.09, 1.98, 44.66], [2.19, 1.98, 44.69], [4.89, 1.98, 44.69], [0.09, 0.31, 43.43], [3.54, 0.31, 42.67], [0.09, 0.31, 41.4], [3.55, 1.98, 41.4], [5.66, 1.97, 41.4], [1.43, 1.99, 41.39], [3.54, 0.31, 40.12], [0.09, 0.31, 39.36], [3.55, 0.31, 38.09], [0.1, 1.98, 38.09], [2.21, 1.97, 38.09], [4.88, 1.99, 38.08], [0.09, 0.31, 36.81], [3.54, 0.31, 36.05], [0.09, 0.3, 34.73], [3.55, 1.96, 34.84], [5.67, 1.96, 34.76], [1.43, 1.96, 34.72], [3.61, 0.35, 33.46], [0.05, 0.3, 32.56], [3.62, 0.3, 31.43], [6.87, 2.07, 31.43], [2.14, 2.04, 31.19], [4.69, 2.2, 31.42], [6.38, 1.22, 29.74], [3.54, 3.66, 49.3], [0.09, 3.66, 47.94], [3.54, 5.33, 48.18], [5.73, 5.33, 48.17], [1.36, 5.33, 48.17], [3.55, 3.65, 46.76], [0.09, 3.66, 45.95], [3.54, 3.66, 44.73], [0.09, 5.33, 44.66], [2.19, 5.33, 44.69], [4.89, 5.33, 44.69], [0.09, 3.66, 43.43], [3.54, 3.66, 42.67], [0.09, 3.66, 41.4], [3.55, 5.33, 41.4], [5.66, 5.32, 41.4], [1.43, 5.34, 41.39], [3.54, 3.66, 40.12], [0.09, 3.66, 39.36], [3.55, 3.66, 38.09], [0.1, 5.33, 38.09], [2.21, 5.32, 38.09], [4.88, 5.34, 38.08], [0.09, 3.66, 36.81], [3.54, 3.66, 36.05], [0.09, 3.64, 34.83], [3.54, 5.36, 34.82], [5.66, 5.32, 34.77], [1.42, 5.33, 34.77], [3.52, 3.66, 33.61], [0.0, 3.62, 32.81], [3.32, 3.71, 31.67], [6.88, 5.29, 31.63], [2.14, 5.35, 31.56], [4.7, 5.26, 31.13], [0.19, 3.84, 30.27]], "relaxed_positions_A": [[0.86, 5.3, 6.7], [2.59, 2.18, 7.33], [0.86, 7.5, 7.46], [2.59, 4.38, 7.62], [0.86, 0.98, 7.82], [2.59, 9.36, 7.92], [2.59, 6.48, 8.94], [0.86, 3.81, 9.31], [0.86, 0.71, 9.96], [2.59, 9.22, 10.34], [0.86, 5.78, 10.39], [2.59, 2.59, 10.72], [0.86, 7.95, 11.15], [2.59, 5.13, 11.59], [2.59, 0.11, 12.39], [0.86, 2.87, 12.83], [2.59, 7.54, 13.19], [0.86, 0.75, 13.63], [2.59, 4.19, 13.66], [0.86, 5.76, 14.03], [0.86, 8.74, 14.77], [2.59, 1.31, 15.2], [2.59, 4.3, 15.93], [0.86, 5.86, 16.31], [2.59, 9.31, 16.33], [0.86, 2.51, 16.77], [2.59, 7.18, 17.13], [0.86, 9.95, 17.58], [0.86, 4.92, 18.38], [2.59, 2.15, 18.82], [0.86, 7.54, 19.18], [2.59, 4.28, 19.62], [0.86, 0.83, 19.65], [2.59, 9.33, 20.02], [2.59, 6.34, 20.76], [0.86, 3.72, 21.19], [0.86, 0.73, 21.92], [2.59, 9.22, 22.3], [0.86, 5.77, 22.32], [2.59, 2.51, 22.76], [0.86, 7.9, 23.12], [2.59, 5.13, 23.57], [2.58, 0.18, 24.29], [0.88, 2.92, 24.84], [2.58, 7.54, 25.1], [0.85, 0.74, 25.53], [2.62, 4.22, 25.67], [0.98, 5.76, 26.11], [0.92, 8.87, 26.67], [2.59, 1.28, 27.14], [2.7, 4.31, 28.07], [0.85, 5.88, 28.43], [2.48, 9.2, 28.23], [0.95, 2.52, 28.46], [3.02, 7.13, 29.43], [0.79, 9.14, 29.66], [4.31, 5.3, 6.7], [6.04, 2.18, 7.33], [4.31, 7.5, 7.46], [6.04, 4.38, 7.62], [4.31, 0.98, 7.82], [6.04, 9.36, 7.92], [6.04, 6.48, 8.94], [4.31, 3.81, 9.31], [4.31, 0.71, 9.96], [6.04, 9.22, 10.34], [4.31, 5.78, 10.39], [6.04, 2.59, 10.72], [4.31, 7.95, 11.15], [6.04, 5.13, 11.59], [6.04, 0.11, 12.39], [4.31, 2.87, 12.83], [6.04, 7.54, 13.19], [4.31, 0.75, 13.63], [6.04, 4.19, 13.66], [4.31, 5.76, 14.03], [4.31, 8.74, 14.77], [6.04, 1.31, 15.2], [6.04, 4.3, 15.93], [4.31, 5.86, 16.31], [6.04, 9.31, 16.33], [4.31, 2.51, 16.77], [6.04, 7.18, 17.13], [4.31, 9.95, 17.58], [4.31, 4.92, 18.38], [6.04, 2.15, 18.82], [4.31, 7.54, 19.18], [6.04, 4.28, 19.62], [4.31, 0.83, 19.65], [6.04, 9.33, 20.02], [6.04, 6.34, 20.76], [4.31, 3.72, 21.19], [4.31, 0.73, 21.92], [6.04, 9.22, 22.3], [4.31, 5.77, 22.32], [6.04, 2.51, 22.76], [4.31, 7.9, 23.12], [6.04, 5.13, 23.57], [6.01, 0.12, 24.34], [4.35, 2.91, 24.83], [6.06, 7.59, 25.4], [4.28, 0.75, 25.58], [6.08, 4.25, 25.6], [4.28, 5.78, 25.99], [4.16, 8.81, 26.76], [6.01, 1.26, 27.1], [6.08, 4.34, 27.9], [4.44, 5.89, 28.18], [5.9, 9.42, 28.42], [4.5, 2.45, 28.71], [6.09, 7.23, 27.92], [3.84, 0.26, 29.57], [3.52, 7.02, 49.41], [0.07, 7.02, 48.04], [3.53, 8.7, 48.29], [5.71, 8.7, 48.28], [1.34, 8.7, 48.27], [3.53, 7.02, 46.86], [0.07, 7.02, 46.05], [3.52, 7.02, 44.84], [0.07, 8.7, 44.76], [2.18, 8.7, 44.79], [4.87, 8.7, 44.79], [0.08, 7.02, 43.54], [3.53, 7.02, 42.77], [0.08, 7.02, 41.5], [3.53, 8.7, 41.5], [5.65, 8.69, 41.5], [1.41, 8.71, 41.5], [3.53, 7.02, 40.23], [0.08, 7.02, 39.46], [3.53, 7.02, 38.19], [0.08, 8.7, 38.19], [2.2, 8.69, 38.19], [4.86, 8.71, 38.19], [0.08, 7.02, 36.92], [3.53, 7.02, 36.15], [0.06, 7.03, 34.91], [3.53, 8.69, 34.82], [5.64, 8.72, 34.88], [1.41, 8.71, 34.86], [3.6, 6.99, 33.57], [0.04, 7.0, 32.91], [3.47, 7.05, 31.46], [0.2, 8.55, 31.48], [2.29, 8.71, 31.83], [4.96, 8.63, 31.42], [0.04, 6.77, 30.4], [3.52, 0.32, 49.41], [0.07, 0.32, 48.04], [3.53, 2.0, 48.29], [5.71, 2.0, 48.28], [1.34, 2.0, 48.27], [3.53, 0.32, 46.86], [0.07, 0.32, 46.05], [3.52, 0.32, 44.84], [0.07, 1.99, 44.76], [2.18, 1.99, 44.79], [4.87, 1.99, 44.79], [0.08, 0.32, 43.54], [3.53, 0.32, 42.77], [0.08, 0.32, 41.5], [3.53, 1.99, 41.5], [5.65, 1.99, 41.5], [1.41, 2.0, 41.5], [3.53, 0.32, 40.23], [0.08, 0.32, 39.46], [3.53, 0.32, 38.19], [0.08, 1.99, 38.19], [2.2, 1.99, 38.19], [4.86, 2.0, 38.19], [0.08, 0.32, 36.92], [3.53, 0.32, 36.15], [0.07, 0.32, 34.82], [3.54, 1.98, 34.93], [5.65, 1.98, 34.89], [1.41, 1.98, 34.85], [3.59, 0.37, 33.58], [0.04, 0.32, 32.68], [3.61, 0.31, 31.53], [6.86, 2.09, 31.52], [2.13, 2.04, 31.34], [4.69, 2.21, 31.56], [6.4, 1.24, 29.83], [3.52, 3.67, 49.41], [0.07, 3.67, 48.04], [3.53, 5.35, 48.29], [5.71, 5.35, 48.28], [1.34, 5.35, 48.27], [3.53, 3.67, 46.86], [0.07, 3.67, 46.05], [3.52, 3.67, 44.84], [0.07, 5.35, 44.76], [2.18, 5.35, 44.79], [4.87, 5.35, 44.79], [0.08, 3.67, 43.54], [3.53, 3.67, 42.77], [0.08, 3.67, 41.5], [3.53, 5.35, 41.5], [5.65, 5.34, 41.5], [1.41, 5.36, 41.5], [3.53, 3.67, 40.23], [0.08, 3.67, 39.46], [3.53, 3.67, 38.19], [0.08, 5.35, 38.19], [2.2, 5.34, 38.19], [4.86, 5.36, 38.19], [0.08, 3.67, 36.92], [3.53, 3.67, 36.15], [0.08, 3.66, 34.92], [3.52, 5.37, 34.92], [5.64, 5.34, 34.9], [1.4, 5.35, 34.91], [3.49, 3.68, 33.71], [-0.0, 3.64, 32.92], [3.32, 3.72, 31.76], [6.87, 5.3, 31.71], [2.14, 5.36, 31.68], [4.7, 5.27, 31.31], [0.2, 3.84, 30.37]], "largest_force_eV_per_A": 0.023}, "notes_on_the_results": {"warnings": ["The crystals have begun to react or mix, and the values include that. These atoms have lost at least half of their shortest bonds to their own crystal, and are bonded to the other: 1 O of SnO₂ (from Sn to Sr)."]}, "run_times": ["structure search with the learned potential PET-MAD and D3 (220 atoms): 689 s on 16 vCPUs (AMD EPYC).", "r²SCAN+rVV10 potentials and edges of a bulk crystal in our DFT code (28 atoms): 7 s on 16 vCPUs (AMD EPYC).", "HSE06 band edges of a bulk crystal in our DFT code (28 atoms): 85 s on 60 vCPUs (AMD EPYC).", "r²SCAN+rVV10 potentials and edges of a bulk crystal in our DFT code (6 atoms): 6 s on 16 vCPUs (Intel Xeon).", "HSE06 band edges of a bulk crystal in our DFT code (6 atoms): 5 s on 16 vCPUs (AMD EPYC).", "r²SCAN+rVV10 relaxation of a slab in our DFT code, 2 runs (112 to 220 atoms): 518 to 3,450 s each on 16 vCPUs (AMD EPYC).", "r²SCAN+rVV10 single point of a slab in our DFT code, 2 runs (112 to 220 atoms): 248 to 1,378 s each on 16 vCPUs (Intel Xeon).", "r²SCAN+rVV10 relaxation of a slab in our DFT code (108 atoms): 158 s on 16 vCPUs (Intel Xeon).", "r²SCAN+rVV10 single point of a slab in our DFT code (108 atoms): 59 s on 16 vCPUs (Intel Xeon)."]}